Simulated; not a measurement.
{"property": "local vibrational modes of a defect", "host": "fluorite CaF₂", "formula": "CaF2", "defect": "a vacancy of Ca paired with an interstitial H", "symbol": "v_Ca–H_i", "charge": "-1", "space_group_of_the_host": "Fm-3m", "series": ["Local modes of an interstitial H paired with another defect, in fluorite CaF₂", "Local modes of v_Ca–H_i in fluorite CaF₂, by charge", "Local modes of v_Ca–H_i(-1) across hosts"], "method": "Every value is calculated by DFT, and not measured, in the plane-wave PAW program VASP 6.6.1, and is in the meta-GGA r²SCAN unless it's under another method's name. The cell has 120 sites, on the lattice of r²SCAN in our DFT code, with one mean-value k-point, a cutoff of 500 eV and the PAW files Ca_sv_GW, F_GW_new and H_GW. Its charge has a uniform background, and its forces no correction for that. Each run began with a rough one in PBEsol, from neutral atoms, whose mismatch in charge can set off a BRMIX warning there. The form and spin that it starts from were the lowest at this charge in HSE06, in a search of many sites, shapes and spins in our DFT code, on an earlier build, in which this charge is stable for some Fermi levels. That leaves out states whose carrier spreads into the host's bands. Such a search misses a lower form in about 4% of cases. r²SCAN relaxed that start, and moved the light atom (H#1) by ±0.02 Å along three axes. The other force constants began as the perfect supercell's in r²SCAN, with guessed springs for new bonds. Those that a local mode needs were then calculated, by further moves along it, until at least 95% of it lay along calculated moves. That analysis is by our own code. To compare methods, r²SCAN, the screened hybrid HSE06 and the GGAs PBEsol and RPBE were each set to relax the defect in a cell of 72 sites with one k-point, and to move it there along the highest of those modes, up to three (only the highest of a degenerate set), allowing for a small change in their shape. All keep that one lattice. Each method's own would change its values. There is no dispersion term, spin–orbit coupling, temperature or zero-point expansion of the lattice.", "lab_check": "For modes of H, r²SCAN passed a check against 43 measured lines, mostly stretches, in Si, Ge, III–V and II–VI compounds and oxides. Taking the anharmonic fundamental where one is given, it was 3.3% off on average and 12% at worst, and its changes between defects in one host were 15% off, with the right sign in all 61 that were over 3%. Ten of those stretches have only a harmonic value, which was 5% too high on average. With the same anharmonic shifts, HSE06 was about 4% off (mostly too high), PBEsol 6% (mostly too low) and RPBE 3%. Over both H and heavier atoms, 45 isotope shifts were 4.6% off. Most of the measured lines were read in abstracts, reviews and tables, and no mode in a gap of the host's bands was among them.", "known_error": "Most defects' modes in such crystals differ by under 3% between this cell and a smaller one. But among those for which the smaller was given up, as here, they differed by up to 15%, and no cell larger than this one was tried. Harder PAW files at 950 eV changed 115 defects' modes by 0.5% on average and 7% at most. Moving every atom changed three defects' by at most 0.2%. A mode near a band's edge can count as local in one cell and not in another, and one can be missed if it's weakly localised, above all in a gap, or if it lies mostly on a displaced neighbour. Under 1,000 cm⁻¹ HSE06's values, which come from its forces, are now and then rough. ", "definitions": "A local mode here lies outside the perfect crystal's phonon bands (over 1% above their top, or in a gap and 2.5% clear of them), and has at least 30% of its kinetic energy on the light atoms and their neighbours. The defect's other atoms may have modes of their own, which are given apart, and only where they were calculated and lie over 2% above the bands. The point group is that of the atoms within about 3 Å of the defect, to 0.05 Å. Modes that it makes degenerate are given as one, at their mean, since the cell's shape and its k-points can split them, and can lower the point group too. Wavenumbers are harmonic unless they're called anharmonic, and are for each element's commonest isotope. Whether a mode shows in infrared absorption or Raman scattering isn't calculated. A light atom's force constants and own wavenumbers are with every other atom held, along its three principal axes, and aren't lines of a spectrum. Its quartiles are those of the wavenumbers among which its kinetic energy along that axis is shared once all atoms move. Inside the host's bands these are rough, since they rest mostly on the perfect crystal's force constants, and are no sharp lines. A small v is a vacancy.", "notes": ["A smaller cell, of 72 sites, was tried first and given up. A light atom's bond came out 7.2% off the search's."], "structure_in_r²SCAN": {"shape": "One H lies between the sites, with 2 F at 1.14 to 1.16 Å. An 8-fold site of Ca is empty, 1.58 Å from the H.", "point_group": "C2v", "atoms_Å": {"H#1": "0.000 0.000 0.000", "F#2": "-0.163 -0.163 -1.121", "F#3": "-0.170 -0.165 1.135", "Ca#4": "-1.714 -1.708 0.001"}, "largest_force_left_eV/Å": 0.009}, "electrons_in_r²SCAN": {"net_spin_μB": 0, "least_gap_within_one_spin_at_the_k_point_eV": 7.92, "energies_of_other_net_spins_above_it_unrelaxed_with_72_sites_and_one_k_point_eV": {"2 μB": 8.25}}, "top_of_the_host's_phonon_bands_in_r²SCAN": "440 cm⁻¹, from the force constants of a perfect cell of 120 sites. Those lack the long-range field of the longest longitudinal optical waves, which may lie higher, or in a gap. Without that field a gap among the optical bands can also close, and a mode in it then isn't listed.", "local_modes": [{"r²SCAN_wavenumber_cm⁻¹": 1421, "degeneracy": 1, "lies": "223% above the host's phonon bands", "motion": "H#1 moves across its bonds to F#2 and F#3: a bend, or wag.", "shares_of_its_kinetic_energy": {"H#1": 0.97}, "moves_for_a_longest_of_1": {"H#1": "0.70 0.69 0.17"}, "changes_of_bonds_with_those_moves": {"H#1–F#2": 0.39, "H#1–Ca#4": 0.99}, "direction_of_H#1's_move": "10° from a ⟨110⟩ direction", "isotopes_in_r²SCAN": [{"change": "D in place of H at H#1", "wavenumber_cm⁻¹": 1025, "shift_cm⁻¹": -396.8, "ratio_of_H's_to_D's": 1.387}], "by_method_with_72_sites_and_one_k_point_cm⁻¹": {"r²SCAN": 1414, "HSE06": 1443, "PBEsol": 1373, "RPBE": 1388}, "methods'_range_as_%_of_their_mean": 5.0}, {"r²SCAN_wavenumber_cm⁻¹": 1263, "degeneracy": 1, "lies": "187% above the host's phonon bands", "motion": "H#1 moves to and fro between F#2 and F#3, lengthening one distance as it shortens the other: an asymmetric stretch.", "shares_of_its_kinetic_energy": {"H#1": 0.95}, "moves_for_a_longest_of_1": {"H#1": "0.12 0.12 -0.99"}, "changes_of_bonds_with_those_moves": {"H#1–F#2": -0.95, "H#1–F#3": 1.02, "H#1–Ca#4": 0.17}, "direction_of_H#1's_move": "10° from a ⟨100⟩ direction", "isotopes_in_r²SCAN": [{"change": "D in place of H at H#1", "wavenumber_cm⁻¹": 916, "shift_cm⁻¹": -347.1, "ratio_of_H's_to_D's": 1.379}], "anharmonic_in_r²SCAN": "Its curve was too short or too uneven to give its levels.", "by_method_with_72_sites_and_one_k_point_cm⁻¹": {"r²SCAN": 1270, "HSE06": 1291, "PBEsol": 1471, "RPBE": 1342}, "methods'_range_as_%_of_their_mean": 14.9}, {"r²SCAN_wavenumber_cm⁻¹": 1198, "degeneracy": 1, "lies": "173% above the host's phonon bands", "motion": "H#1 moves across its bonds to F#2 and F#3: a bend, or wag.", "shares_of_its_kinetic_energy": {"H#1": 0.96}, "moves_for_a_longest_of_1": {"H#1": "-0.70 0.71 0.00"}, "direction_of_H#1's_move": "1° from a ⟨110⟩ direction", "isotopes_in_r²SCAN": [{"change": "D in place of H at H#1", "wavenumber_cm⁻¹": 863, "shift_cm⁻¹": -335.3, "ratio_of_H's_to_D's": 1.389}], "by_method_with_72_sites_and_one_k_point_cm⁻¹": {"r²SCAN": 1198, "HSE06": 1236, "PBEsol": 1163, "RPBE": 1187}, "methods'_range_as_%_of_their_mean": 6.0}, {"r²SCAN_wavenumber_cm⁻¹": 624, "degeneracy": 1, "lies": "42% above the host's phonon bands", "motion": "It's mostly a motion of other atoms, with under a tenth of its kinetic energy on H#1.", "shares_of_its_kinetic_energy": {"F#3": 0.5, "F#2": 0.48}, "moves_for_a_longest_of_1": {"H#1": "-0.49 -0.48 -0.16", "F#2": "-0.01 -0.01 -0.99", "F#3": "0.00 0.00 1.00"}, "changes_of_bonds_with_those_moves": {"H#1–F#2": 0.68, "H#1–F#3": 0.99, "H#1–Ca#4": -0.73}}], "light_atoms_in_r²SCAN": [{"atom": "H#1", "neighbours_Å": {"F#2": 1.145, "F#3": 1.16, "Ca#4": 2.419}, "nearest_N_O_or_F_that_it_faces": "F#3, at 1.16 Å from it and 2.26 Å from F#2, with an angle of 157° at the H", "principal_axes": [{"axis": "-0.71 -0.69 -0.15", "force_constant_eV/Å²": 7.26, "own_wavenumber_cm⁻¹": 1399, "quartiles_cm⁻¹": [1420, 1420, 1420]}, {"axis": "-0.11 -0.10 0.99", "force_constant_eV/Å²": 5.63, "own_wavenumber_cm⁻¹": 1232, "quartiles_cm⁻¹": [1260, 1260, 1260]}, {"axis": "-0.70 0.71 0.00", "force_constant_eV/Å²": 5.14, "own_wavenumber_cm⁻¹": 1177, "quartiles_cm⁻¹": [1200, 1200, 1200]}], "harmonic_zero_point_energy_saved_by_D_meV": 68}], "bonds_by_method_with_72_sites_and_one_k_point_Å": {"mean from H#1 to F#2 and F#3": {"r²SCAN": 1.151, "HSE06": 1.143, "PBEsol": 1.156, "RPBE": 1.155}, "H#1···F#3": {"r²SCAN": 1.156, "HSE06": 1.147, "PBEsol": 1.159, "RPBE": 1.159}}, "host_crystal": {"primitive_cell_Å": ["2.7193 -2.7193 0.0000", "-2.7193 0.0000 -2.7193", "2.7193 2.7193 0.0000"], "supercell_matrices": {"120 sites": [[-4, -3, -1], [-2, 2, 1], [-2, -3, -4]], "72 sites": [[-2, -3, 0], [-2, -3, -3], [2, -1, 1]]}}, "run_times": ["r²SCAN relaxation, force constants and local modes, in VASP, in the small cell (72 atoms): 4,091 s on 16 vCPUs (Intel Xeon).", "r²SCAN relaxation, force constants and local modes, in VASP, in the main cell (120 atoms): 11,400 s on 16 vCPUs (AMD EPYC).", "r²SCAN relaxation and displacements, in VASP, in the small cell (72 atoms): 2,364 s on 16 vCPUs (AMD EPYC).", "HSE06 relaxation and displacements, in VASP, in the small cell (72 atoms): 3,123 s on 32 vCPUs (AMD EPYC).", "PBEsol relaxation and displacements, in VASP, in the small cell (72 atoms): 466 s on 16 vCPUs (AMD EPYC).", "RPBE relaxation and displacements, in VASP, in the small cell (72 atoms): 647 s on 16 vCPUs (AMD EPYC).", "r²SCAN single point at another spin, in VASP, in the small cell (72 atoms): 180 s on 16 vCPUs (AMD EPYC)."]}